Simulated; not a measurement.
{"material": "C2/c Lu₂SiO₅(10-1) on Pm-3m KHgF₃(100)", "family": "junctions of semiconductors and insulators", "design": {"substrate": "KHgF3", "film": "Lu2SiO5", "fit": 1}, "method": "One abrupt interface between two stoichiometric slabs in vacuum, at 0 K, with the film strained to the substrate. Indices are on the axes of each space group's standard setting. Each crystal was relaxed beforehand in r²SCAN+rVV10 in VASP. The learned potential PET-MAD ranked its faces and endings, and with D3 chose the arrangement, and but for magnetic metals and some other magnets set the film's thinning and inner displacements and each slab's far face, which DFT holds as they are. r²SCAN+rVV10 in our DFT code (PAW, 480 eV, dipole correction) relaxed up to 6 Å on each side of the interface, and the same atoms of each slab alone, for up to three pairs of endings. The values are those of the pair with the highest work of separation less the cost of its two cuts, which is the potential's less what the bare slabs gain in DFT. Band edges are those of the unstrained bulk crystals in HSE06, plus any spin–orbit shift from r²SCAN in VASP, lined up by the atoms' potentials in each slab's middle, and followed to the interface along any field there.", "check_against_measurements": {"summary": "The valence offsets were compared with published measurements on 103 pairs, whatever face was measured, and the conduction offsets on 40, many of them derived from measured gaps. They were 0.91 and 0.93 eV off (root mean square). Half of the valence offsets were within 0.38 eV, but 19 missed by over 1 eV, and the worst by 3.9 eV. Sorted afterwards, those with a face that is said to be made neutral by a partly filled plane, or with a warning of a field, did no better than predicting no change, and those with a gap of over 6 eV were about 1.2 eV off. The work and the dipole are unchecked. About a fifth of the library was added after this comparison: most of its magnets, ordered alloys and semimetals, every crystal of over 24 atoms, and those with Pr, Nd or a noble gas.", "properties": {"valence offset": {"bar": "missed, with a mean error in a change of 0.92 eV, against a bar of 0.35 and 1.76 for predicting no change", "least_change_taken_as_resolved": "0.95 eV"}, "conduction offset": {"bar": "missed, with a mean error in a change of 0.70 eV, against a bar of 0.35 and 1.42 for predicting no change", "least_change_taken_as_resolved": "0.95 eV"}}}, "known_limit": "Where our DFT code holds a lanthanide's 4f shell in the core, it uses pslibrary's PAW files with an added f projector. That projector was set by agreement with VASP, so a repeat in VASP isn't wholly independent.", "warnings": ["The 4f electrons of Lu are held in the core, as for a trivalent atom, by pslibrary's PAW files with an added f projector that was set by agreement with VASP.", "Only those faces of Lu₂SiO₅ that have small cells were tried, so it may have one of lower energy.", "Nothing tests how far the two crystals would react in time, or whether this interface could be grown. Other faces, endings or oxygen contents can give very different values."], "caution": "Some of these results are doubtful; see the notes after them.", "substrate": {"formula": "KHgF3", "space_group": "Pm-3m", "lattice_lengths_A": [4.51, 4.51, 4.51], "face": "(100)", "cells_in_the_ending": 1, "outer_planes_before_relaxing": "HgF₂, KF at 2.3 Å", "on_the_relaxed_bare_face": "each element's outermost atom lies at a depth of 0.0 Å for F, 0.4 Å for Hg and 2.8 Å for K", "hse06_gap_eV": 2.17, "r2scan_rvv10_gap_without_spin_orbit_coupling_eV": 1.03, "spin_orbit_coupling_included": true, "bare_ionisation_energy_eV": 6.95, "bare_electron_affinity_eV": 4.79}, "film": {"formula": "Lu2SiO5", "space_group": "C2/c", "lattice_lengths_A": [14.141, 6.564, 10.09], "face": "(10-1)", "cells_in_the_ending": 1, "outer_planes_before_relaxing": "O₄, Lu₂ at 0.4 Å, Si₂O₂ at 1.0 Å, Lu₂O₂ at 1.7 Å", "on_the_relaxed_bare_face": "each element's outermost atom lies at a depth of 0.0 Å for O, 0.6 Å for Lu and 0.8 Å for Si", "note": "The lattice lengths are the unstrained crystal's, and the bare levels the strained film's.", "hse06_gap_eV": 6.52, "r2scan_rvv10_gap_without_spin_orbit_coupling_eV": 5.37, "spin_orbit_coupling_included": true, "bare_ionisation_energy_eV": 8.14, "bare_electron_affinity_eV": 1.62}, "fit": "1 cell of Lu₂SiO₅(10-1) on 4 of KHgF₃(100), with [010] along [011], in 81.4 Å² and 228 atoms; the film is strained by +4.1% and −2.8% in the plane and −0.4% along its normal", "values": {"valence_offset_eV": 0.37, "conduction_offset_eV": 4.72, "work_of_separation_J_per_m2": 1.96, "shortest_distance_across_A": 2.06, "interface_dipole_eV": 1.55, "alignment": "staggered (type II), with the lower conduction edge in KHgF₃ and the higher valence edge in Lu₂SiO₅"}, "standard_errors": {}, "definitions": {"valence_offset_eV": "The film's valence edge less the substrate's.", "conduction_offset_eV": "The film's conduction edge less the substrate's.", "work_of_separation_J_per_m2": "The energy to part the interface into two relaxed slabs, with the film still strained.", "shortest_distance_across_A": "The shortest distance between an atom of the substrate and one of the film.", "interface_dipole_eV": "How far joining raises the film's levels against the substrate's, from where a common vacuum level puts them."}, "search": ["the learned potential PET-MAD, with D3's dispersion, relaxed 32 placings of 2 pairs of endings, and has a work of separation of 1.90 J/m² for this one", "KHgF₃ ends, before relaxing and in one cell of its face, in HgF₂, KF at 2.3 Å", "Lu₂SiO₅ ends, before relaxing and in one cell of its face, in O₄, Lu₂ at 0.4 Å, Si₂O₂ at 1.0 Å, Lu₂O₂ at 1.7 Å"], "other_endings": ["in the same DFT with KHgF₃ ending in KF, HgF₂ at 2.3 Å, which ranks 0.89 J/m² behind: valence offset +0.73 eV, conduction offset +5.08 eV, dipole +2.45 eV and work of separation 1.11 J/m², with a bare ionisation energy of 6.42 eV for KHgF₃ and Lu–F nearest across (its joined cell's furthest atom, of F, moved 1.03 Å; less sure, for a field in a slab and states deep in a bare slab's gap)"], "bonding": "shortest distance across 2.06 Å (O–Hg, the film's atom first); contacts within 1.17 times their covalent radii and 0.7 Å of both atoms' shortest: O–Hg 4.9 per nm² at 2.06–2.08 Å, Lu–F 7.4 per nm² at 2.11–2.14 Å", "structure": {"cell_A": [[4.51, 4.51, 0.0], [-9.02, 9.02, 0.0], [0.0, 0.0, 53.76]], "symbols": "K F Hg F F K F Hg F F K F Hg F F K F Hg F F K F Hg F F K F Hg F F K F Hg F F K F Hg F F K F Hg F F K F Hg F F K F Hg F F K F Hg F F K F Hg F F K F Hg F F K F Hg F F K F Hg F F K F Hg F F K F Hg F F K F Hg F F K F Hg F F O O O O Lu Lu O O Si Si Lu Lu O O O O O O O O Lu Lu Si Si O O Lu Lu O O O O O O O O Lu Lu O O Si Si Lu Lu O O O O O O O O Lu Lu Si Si O O Lu Lu O O O O O O O O Lu Lu O O Si Si Lu Lu O O O O O O O O Lu Lu Si Si O O Lu Lu O O O O O O O O Lu Lu O O Si Si Lu Lu O O O O O O O O Lu Lu Si Si O O Lu Lu O O O O", "substrate_atoms": 100, "positions_from_the_learned_potential_A": [[-0.12, 8.71, 7.08], [-2.38, 7.48, 6.72], [-2.45, 6.67, 8.8], [-4.7, 6.42, 8.48], [-2.76, 4.45, 9.32], [-0.28, 9.03, 11.13], [-1.78, 6.75, 10.97], [-2.26, 6.77, 13.19], [-4.51, 6.77, 13.19], [-2.26, 4.51, 13.19], [-4.51, 4.51, 15.45], [-2.26, 6.77, 15.45], [-2.26, 6.77, 17.7], [-4.51, 6.77, 17.7], [-2.26, 4.51, 17.7], [-4.51, 4.51, 19.96], [-2.26, 6.77, 19.96], [-2.26, 6.77, 22.22], [-4.51, 6.77, 22.22], [-2.26, 4.51, 22.22], [-0.07, 8.9, 24.18], [-1.63, 6.66, 24.65], [-2.51, 6.53, 26.62], [-4.51, 6.76, 25.29], [-3.58, 4.17, 26.6], [-4.63, 8.71, 7.08], [-6.89, 7.48, 6.72], [-2.45, 11.18, 8.8], [-4.7, 10.93, 8.48], [-2.76, 8.96, 9.32], [-4.79, 9.03, 11.13], [-6.29, 6.75, 10.97], [-6.77, 6.77, 13.19], [-4.51, 11.28, 13.19], [-2.26, 9.02, 13.19], [-4.51, 9.02, 15.45], [-6.77, 6.77, 15.45], [-6.77, 6.77, 17.7], [-4.51, 11.28, 17.7], [-2.26, 9.02, 17.7], [-4.51, 9.02, 19.96], [-6.77, 6.77, 19.96], [-6.77, 6.77, 22.22], [-4.51, 11.28, 22.22], [-2.26, 9.02, 22.22], [-4.6, 9.04, 24.11], [-3.1, 11.17, 24.39], [-2.23, 11.13, 26.27], [-4.17, 12.6, 26.6], [-4.21, 9.85, 27.29], [-4.63, 13.22, 7.08], [2.13, 2.97, 6.72], [2.06, 2.16, 8.8], [-0.19, 1.91, 8.48], [-7.27, 8.96, 9.32], [4.23, 4.52, 11.13], [-6.29, 11.26, 10.97], [2.26, 2.26, 13.19], [0.0, 2.26, 13.19], [-6.77, 9.02, 13.19], [0.0, 0.0, 15.45], [2.26, 2.26, 15.45], [2.26, 2.26, 17.7], [0.0, 2.26, 17.7], [-6.77, 9.02, 17.7], [0.0, 0.0, 19.96], [2.26, 2.26, 19.96], [2.26, 2.26, 22.22], [0.0, 2.26, 22.22], [-6.77, 9.02, 22.22], [-8.91, 9.08, 24.18], [-6.66, 10.66, 24.64], [2.48, 2.51, 26.62], [-0.84, 4.2, 27.3], [0.24, 1.67, 26.73], [-0.12, 4.2, 7.08], [-2.38, 2.97, 6.72], [2.06, 6.67, 8.8], [-0.19, 6.42, 8.48], [1.76, 4.45, 9.32], [-0.28, 4.52, 11.13], [-1.78, 2.24, 10.97], [-2.26, 2.26, 13.19], [-0.0, 6.77, 13.19], [2.26, 4.51, 13.19], [0.0, 4.51, 15.45], [-2.26, 2.26, 15.45], [-2.26, 2.26, 17.7], [-0.0, 6.77, 17.7], [2.26, 4.51, 17.7], [0.0, 4.51, 19.96], [-2.26, 2.26, 19.96], [-2.26, 2.26, 22.22], [-0.0, 6.77, 22.22], [2.26, 4.51, 22.22], [-0.02, 4.6, 24.1], [-2.15, 3.1, 24.39], [-2.11, 2.23, 26.27], [-1.67, 8.78, 26.72], [2.25, 4.52, 25.28], [-6.5, 10.95, 46.92], [-1.93, 6.5, 46.91], [-5.4, 8.35, 47.04], [0.69, 5.41, 47.0], [1.08, 3.4, 46.39], [-3.4, 7.94, 46.38], [-2.36, 9.73, 46.11], [-0.71, 2.36, 46.12], [-6.16, 9.53, 46.22], [-0.51, 6.16, 46.2], [-2.36, 3.55, 45.33], [-3.56, 11.37, 45.33], [-5.03, 9.81, 45.02], [-0.81, 5.02, 45.01], [0.03, 7.49, 45.4], [-7.5, 8.97, 45.43], [-3.68, 5.37, 44.66], [3.65, 3.68, 44.65], [1.22, 2.88, 44.25], [-2.89, 7.8, 44.23], [-1.18, 9.14, 44.37], [-0.12, 1.18, 44.39], [2.6, 3.3, 43.47], [-3.31, 6.41, 43.46], [-1.57, 2.79, 43.54], [-2.82, 10.59, 43.54], [-4.67, 9.2, 42.98], [-0.19, 4.66, 42.98], [2.04, 4.64, 42.72], [-4.66, 6.96, 42.73], [-5.79, 11.2, 42.5], [-2.2, 5.77, 42.49], [-0.85, 8.93, 42.09], [0.08, 0.86, 42.1], [0.34, 6.5, 41.81], [-6.52, 8.67, 41.83], [-1.98, 10.96, 41.6], [-1.93, 1.95, 41.61], [-0.67, 3.8, 41.1], [-3.82, 9.67, 41.1], [-0.22, 7.84, 41.07], [-7.85, 9.24, 41.08], [-5.46, 11.08, 40.34], [-2.07, 5.46, 40.33], [-3.4, 3.77, 40.23], [-3.81, 12.43, 40.24], [-7.45, 10.31, 39.93], [-1.32, 7.45, 39.94], [2.29, 3.85, 39.73], [-3.84, 6.71, 39.73], [-1.76, 10.39, 39.43], [-1.36, 1.74, 39.42], [0.3, 3.08, 39.32], [-3.09, 8.7, 39.33], [-4.94, 6.32, 38.59], [2.69, 4.93, 38.59], [-4.49, 10.36, 38.56], [-1.35, 4.49, 38.56], [-3.18, 3.2, 38.06], [-3.24, 12.21, 38.06], [-5.52, 7.64, 37.83], [1.34, 5.47, 37.84], [-4.31, 5.23, 37.6], [3.81, 4.34, 37.59], [0.62, 2.95, 37.15], [-3.0, 8.34, 37.16], [-7.19, 9.56, 36.92], [-0.52, 7.22, 36.92], [-0.51, 4.98, 36.69], [-4.96, 9.5, 36.7], [-3.7, 11.35, 36.19], [-2.34, 3.69, 36.19], [1.25, 1.85, 36.16], [-1.87, 7.76, 36.17], [-3.99, 5.1, 35.43], [3.92, 3.98, 35.42], [-6.43, 11.32, 35.32], [-2.33, 6.44, 35.33], [-1.46, 8.83, 35.02], [0.15, 1.46, 35.02], [-5.26, 6.89, 34.82], [2.15, 5.24, 34.81], [-0.29, 4.4, 34.52], [-4.4, 9.28, 34.51], [-2.73, 10.63, 34.41], [-1.62, 2.72, 34.42], [1.04, 4.85, 33.68], [-4.86, 7.96, 33.67], [-3.02, 4.38, 33.65], [-4.38, 12.03, 33.64], [-6.22, 10.74, 33.12], [-1.74, 6.22, 33.13], [0.5, 6.24, 33.02], [-6.24, 8.51, 33.0], [1.67, 3.73, 32.7], [-3.74, 7.32, 32.7], [-2.43, 10.48, 32.2], [-1.47, 2.42, 32.21], [-1.25, 8.02, 31.96], [0.99, 1.23, 31.96], [-3.56, 12.49, 31.75], [-3.48, 3.56, 31.75], [-2.15, 5.37, 31.23], [-5.38, 11.17, 31.22], [-1.77, 9.38, 31.22], [-0.37, 1.76, 31.23], [2.03, 3.52, 30.48], [-3.52, 6.99, 30.48], [-4.85, 5.27, 30.52], [3.75, 4.85, 30.52], [0.01, 2.76, 29.99], [-2.77, 9.01, 29.99], [0.83, 5.35, 30.18], [-5.35, 8.18, 30.18], [-3.36, 11.92, 29.6], [-2.9, 3.36, 29.6], [-1.19, 4.74, 29.3], [-4.75, 10.21, 29.29], [-6.42, 7.84, 29.01], [1.17, 6.42, 29.01], [-5.98, 12.03, 28.59], [-3.02, 5.97, 28.6], [-0.25, 9.07, 28.31], [-0.05, 0.25, 28.31], [-6.77, 9.3, 28.38], [-0.29, 6.76, 28.38], [-5.78, 6.65, 28.1], [2.37, 5.78, 28.11]], "relaxed_positions_A": [[-0.12, 8.71, 7.08], [-2.38, 7.48, 6.72], [-2.45, 6.67, 8.8], [-4.7, 6.42, 8.48], [-2.76, 4.45, 9.32], [-0.28, 9.03, 11.13], [-1.78, 6.75, 10.97], [-2.26, 6.77, 13.19], [-4.51, 6.77, 13.19], [-2.26, 4.51, 13.19], [-4.51, 4.51, 15.45], [-2.26, 6.77, 15.45], [-2.26, 6.77, 17.7], [-4.51, 6.77, 17.7], [-2.26, 4.51, 17.7], [-4.51, 4.51, 19.96], [-2.26, 6.77, 19.96], [-2.26, 6.77, 22.22], [-4.51, 6.77, 22.22], [-2.26, 4.51, 22.22], [-0.08, 8.91, 24.19], [-1.72, 6.72, 24.58], [-2.56, 6.56, 26.6], [-4.55, 6.76, 25.21], [-3.56, 4.16, 26.54], [-4.63, 8.71, 7.08], [-6.89, 7.48, 6.72], [-2.45, 11.18, 8.8], [-4.7, 10.93, 8.48], [-2.76, 8.96, 9.32], [-4.79, 9.03, 11.13], [-6.29, 6.75, 10.97], [-6.77, 6.77, 13.19], [-4.51, 11.28, 13.19], [-2.26, 9.02, 13.19], [-4.51, 9.02, 15.45], [-6.77, 6.77, 15.45], [-6.77, 6.77, 17.7], [-4.51, 11.28, 17.7], [-2.26, 9.02, 17.7], [-4.51, 9.02, 19.96], [-6.77, 6.77, 19.96], [-6.77, 6.77, 22.22], [-4.51, 11.28, 22.22], [-2.26, 9.02, 22.22], [-4.64, 9.11, 24.36], [-3.08, 11.2, 24.35], [-2.25, 11.1, 26.25], [-4.17, 12.58, 26.54], [-4.2, 9.85, 27.22], [-4.63, 13.22, 7.08], [2.13, 2.97, 6.72], [2.06, 2.16, 8.8], [-0.19, 1.91, 8.48], [-7.27, 8.96, 9.32], [4.23, 4.52, 11.13], [-6.29, 11.26, 10.97], [2.26, 2.26, 13.19], [0.0, 2.26, 13.19], [-6.77, 9.02, 13.19], [0.0, 0.0, 15.45], [2.26, 2.26, 15.45], [2.26, 2.26, 17.7], [0.0, 2.26, 17.7], [-6.77, 9.02, 17.7], [0.0, 0.0, 19.96], [2.26, 2.26, 19.96], [2.26, 2.26, 22.22], [0.0, 2.26, 22.22], [-6.77, 9.02, 22.22], [-8.91, 9.1, 24.19], [-6.73, 10.74, 24.58], [2.45, 2.56, 26.6], [-0.84, 4.2, 27.23], [0.25, 1.62, 26.69], [-0.12, 4.2, 7.08], [-2.38, 2.97, 6.72], [2.06, 6.67, 8.8], [-0.19, 6.42, 8.48], [1.76, 4.45, 9.32], [-0.28, 4.52, 11.13], [-1.78, 2.24, 10.97], [-2.26, 2.26, 13.19], [0.0, 6.77, 13.19], [2.26, 4.51, 13.19], [0.0, 4.51, 15.45], [-2.26, 2.26, 15.45], [-2.26, 2.26, 17.7], [0.0, 6.77, 17.7], [2.26, 4.51, 17.7], [0.0, 4.51, 19.96], [-2.26, 2.26, 19.96], [-2.26, 2.26, 22.22], [0.0, 6.77, 22.22], [2.26, 4.51, 22.22], [-0.09, 4.63, 24.35], [-2.18, 3.08, 24.35], [-2.09, 2.25, 26.25], [-1.63, 8.77, 26.69], [2.26, 4.55, 25.21], [-6.48, 10.94, 46.78], [-1.91, 6.5, 46.77], [-5.39, 8.34, 46.9], [0.7, 5.41, 46.86], [1.09, 3.39, 46.25], [-3.39, 7.94, 46.24], [-2.35, 9.72, 45.97], [-0.7, 2.35, 45.99], [-6.14, 9.52, 46.09], [-0.5, 6.15, 46.06], [-2.35, 3.54, 45.19], [-3.55, 11.37, 45.19], [-5.02, 9.8, 44.88], [-0.79, 5.01, 44.87], [0.05, 7.48, 45.26], [-7.48, 8.97, 45.3], [-3.67, 5.37, 44.52], [3.66, 3.67, 44.51], [1.23, 2.87, 44.11], [-2.88, 7.79, 44.09], [-1.17, 9.13, 44.23], [-0.1, 1.17, 44.25], [2.62, 3.29, 43.33], [-3.29, 6.4, 43.33], [-1.56, 2.79, 43.41], [-2.81, 10.58, 43.4], [-4.65, 9.19, 42.85], [-0.17, 4.65, 42.84], [2.06, 4.63, 42.59], [-4.65, 6.95, 42.6], [-5.77, 11.19, 42.36], [-2.18, 5.77, 42.35], [-0.84, 8.92, 41.95], [0.1, 0.85, 41.96], [0.36, 6.49, 41.67], [-6.5, 8.66, 41.69], [-1.97, 10.95, 41.47], [-1.91, 1.94, 41.47], [-0.65, 3.79, 40.96], [-3.8, 9.66, 40.96], [-0.21, 7.83, 40.93], [-7.84, 9.23, 40.94], [-5.45, 11.07, 40.2], [-2.06, 5.45, 40.19], [-3.38, 3.76, 40.09], [-3.79, 12.42, 40.1], [-7.43, 10.3, 39.79], [-1.31, 7.44, 39.8], [2.3, 3.84, 39.6], [-3.82, 6.7, 39.59], [-1.75, 10.38, 39.3], [-1.34, 1.73, 39.29], [0.32, 3.07, 39.18], [-3.08, 8.69, 39.19], [-4.93, 6.31, 38.45], [2.7, 4.92, 38.45], [-4.48, 10.35, 38.42], [-1.33, 4.48, 38.42], [-3.16, 3.19, 37.92], [-3.22, 12.2, 37.92], [-5.51, 7.63, 37.69], [1.36, 5.46, 37.7], [-4.29, 5.22, 37.46], [3.83, 4.33, 37.45], [0.63, 2.94, 37.01], [-2.98, 8.33, 37.02], [-7.17, 9.55, 36.78], [-0.51, 7.21, 36.78], [-0.49, 4.97, 36.55], [-4.95, 9.49, 36.56], [-3.69, 11.34, 36.05], [-2.33, 3.68, 36.05], [1.27, 1.84, 36.02], [-1.85, 7.75, 36.03], [-3.97, 5.09, 35.29], [3.93, 3.97, 35.28], [-6.42, 11.31, 35.18], [-2.32, 6.44, 35.19], [-1.45, 8.83, 34.88], [0.17, 1.46, 34.88], [-5.24, 6.88, 34.68], [2.16, 5.23, 34.67], [-0.27, 4.39, 34.38], [-4.38, 9.27, 34.37], [-2.72, 10.62, 34.27], [-1.6, 2.71, 34.28], [1.06, 4.84, 33.54], [-4.84, 7.95, 33.53], [-3.0, 4.37, 33.51], [-4.37, 12.02, 33.51], [-6.19, 10.73, 33.02], [-1.72, 6.19, 33.03], [0.51, 6.22, 32.86], [-6.22, 8.51, 32.85], [1.69, 3.71, 32.57], [-3.72, 7.31, 32.57], [-2.42, 10.47, 32.08], [-1.46, 2.41, 32.08], [-1.23, 7.98, 31.83], [1.03, 1.23, 31.83], [-3.55, 12.49, 31.65], [-3.47, 3.54, 31.66], [-2.13, 5.35, 31.12], [-5.36, 11.15, 31.11], [-1.74, 9.37, 31.11], [-0.35, 1.74, 31.11], [2.05, 3.48, 30.41], [-3.48, 6.97, 30.41], [-4.82, 5.26, 30.41], [3.76, 4.82, 30.42], [0.03, 2.74, 29.87], [-2.75, 8.99, 29.87], [0.85, 5.29, 30.07], [-5.29, 8.17, 30.07], [-3.33, 11.9, 29.51], [-2.88, 3.33, 29.51], [-1.17, 4.71, 29.25], [-4.72, 10.19, 29.25], [-6.38, 7.82, 28.94], [1.19, 6.38, 28.94], [-5.92, 12.0, 28.54], [-2.99, 5.91, 28.53], [-0.21, 9.03, 28.26], [-0.01, 0.2, 28.26], [-6.74, 9.28, 28.29], [-0.26, 6.74, 28.3], [-5.74, 6.61, 28.04], [2.4, 5.73, 28.04]], "largest_force_eV_per_A": 0.042}, "notes_on_the_results": {"warnings": ["The joined cell has rearranged, moving an atom of F in KHgF₃ by 2.6 Å, and another search could end elsewhere.", "The crystals have begun to react or mix, and the values include that. These atoms have lost at least half of their shortest bonds to their own crystal, and are bonded to the other: 2 F of KHgF₃ (from Hg to Lu).", "In the joined cell, through much of the slab of KHgF₃, some distances between neighbours have changed by about 0.6 Å beyond any strain, so it may no longer have the structure that is named."]}, "run_times": ["structure search with the learned potential PET-MAD and D3 (228 atoms): 1,053 s on 16 vCPUs (AMD EPYC).", "r²SCAN+rVV10 potentials and edges of a bulk crystal in our DFT code (5 atoms): 4 s on 16 vCPUs (AMD EPYC).", "HSE06 band edges of a bulk crystal in our DFT code (5 atoms): 11 s on 16 vCPUs (Intel Xeon).", "r²SCAN+rVV10 potentials and edges of a bulk crystal in our DFT code (32 atoms): 26 s on 16 vCPUs (AMD EPYC).", "HSE06 band edges of a bulk crystal in our DFT code (32 atoms): 62 s on 60 vCPUs (AMD EPYC).", "r²SCAN+rVV10 relaxation of a slab in our DFT code, 5 runs (128 to 228 atoms): 887 to 14,826 s each on 16 vCPUs (AMD EPYC).", "r²SCAN+rVV10 single point of a slab in our DFT code, 3 runs (128 to 228 atoms): 195 to 4,265 s each on 16 vCPUs (AMD EPYC, Intel Xeon).", "r²SCAN+rVV10 relaxation of a slab in our DFT code, 2 runs (100 atoms): 132 to 151 s each on 16 vCPUs (AMD EPYC).", "r²SCAN+rVV10 single point of a slab in our DFT code, 2 runs (100 atoms): 70 to 71 s each on 16 vCPUs (AMD EPYC)."]}